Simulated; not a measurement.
{"formula": "AgIrF5", "space_group": "C2/c", "property": "magnetic ground state among collinear orders", "method": {"name": "r²SCAN", "program": "The DFT code, and the DFT code for spin–orbit coupling, in r²SCAN's locally collinear form", "known_error": "On insulators without a U in our tests, it told rightly whether a magnet has a net moment or is an antiferromagnet in 124 of 135, missed measured ordered moments by 0.4 μB on average, and gave an order to 9 of 22 that really have none. Its competing phases and elements may have used one too. Put on one zero, their energies agreed within 0.13 meV per atom in nine of ten, but about one magnetic run in fifty ended in another state."}, "notes": ["The moments are spins alone, and a site's is that within a sphere whose radius is about 0.4 of its atom's shortest bond. That holds only a third to three quarters of a 4d or 5d ion's spin.", "A label such as F2 counts that element's sites, in the structure's order.", "The values with spin–orbit coupling rest on a further run, with no atom moved and the spins started along c. All the others leave it out.", "The magnetic orders were compared without spin–orbit coupling, which is strong on Ir, and can change which is lowest."], "caution": "Some of these results are doubtful; see the notes after them.", "structure": {"cell": {"a": 8.823, "b": 9.893, "c": 6.282, "beta": 126.71}, "sites": [["Ag", "4e", 0, 0.1277, 0.25], ["Ir", "4c", 0.25, 0.25, 0], ["F", "4e", 0, 0.6595, 0.25], ["F", "8f", 0.1422, 0.084, 0.0154], ["F", "8f", 0.25, 0.3068, 0.2933]], "relaxed_in": "r²SCAN", "starting_structure": "a guess, made by putting other elements into another crystal's structure, and relaxing or resizing it with learned potentials"}, "values": {"magnetic_order": "antiferromagnetic", "kind_of_order_is_decided_in_this_method": false, "net_moment_μB_per_formula_unit": 0.0, "site_moments_μB": {"Ir": [0.46, -0.46], "F2": [0.06, -0.06], "F3": [0.06, -0.06]}, "with_spin_orbit": {"sizes_of_spin_moments_μB": {"Ir": 0.27}}, "without_it_on_the_same_k_points": {"sizes_of_spin_moments_μB": {"Ir": 0.46}}, "list_of_orders": [{"order": "the ground state's order (spins opposed in none of the Ir–Ir pairs at 3.57 Å, all at 5.86 Å and all at 6.63 Å)", "energy_meV_per_magnetic_atom": -1.0}, {"order": "spins opposed in none of the Ir–Ir pairs at 3.57 Å, half at 5.86 Å and half at 6.63 Å", "energy_meV_per_magnetic_atom": -0.5}, {"order": "parallel spins", "energy_meV_per_magnetic_atom": 0}, {"order": "spins opposed in half of the Ir–Ir pairs at 3.57 Å, half at 5.86 Å and none at 6.63 Å", "energy_meV_per_magnetic_atom": 0.8}, {"order": "spins opposed in all of the Ir–Ir pairs at 3.57 Å, none at 5.86 Å and all at 6.63 Å", "energy_meV_per_magnetic_atom": 1.8}]}, "ground_state": {"method": "r²SCAN", "program": "The DFT code, and the DFT code for spin–orbit coupling, in r²SCAN's locally collinear form", "energy_above_hull_meV_per_atom": 0}, "notes_on_the_results": {"notes": ["By their coarse meshes of k-points, the list's energies can be several meV off.", "The magnetic order is undecided, since the lowest states are too close to rank with confidence. One of them has a net moment of 1.0 μB per formula unit, and the values are for another. Spins are parallel out to 3.57 Å, and opposed in all of the Ir–Ir pairs at 5.86 Å and in none at 6.28 Å. The spins form alternating (010) layers, 4.9 Å apart.", "This is the lowest state found from nine collinear starts. The list's distances and energies, per Ir, are from rougher runs with fewer k-points, on the structure relaxed from parallel spins. With the full k-points, and relaxed only where that promised a gain, this state lies 1.0 meV per Ir below parallel spins. Relaxing this order promised next to no gain, so its structure is the one to which the parallel start relaxed. In the rougher runs, an opposed order at +0.8 meV per Ir has a gap in r²SCAN that is 0.14 eV wider than parallel spins'. The list leaves out further states, from +1.5 up.", "Without a U, the gap in r²SCAN of a compound with moments on an open d shell can be several times too narrow.", "The two runs' gaps are 0.52 eV with the coupling and 0.47 eV without it, and the gap that is given adds that change to the ground state's own. With the coupling, single spins ended up to 84° from their starting order and axis, so its changes include that.", "With spin–orbit coupling, Ir's spin density can point many ways within each atom, and r²SCAN has no unique form for that. The run with it takes the locally collinear form, which follows the spin's direction at each point. The gap and Ir's spin can depend strongly on that choice, and on the code. The projected form, which is the DFT code's default and takes only the spin along one axis, tends to give narrower gaps, and the multicollinear form wider ones. None is known to be the most accurate.", "The integral of the spin density's size, whatever its direction, is 1.03 μB per formula unit with the coupling and 1.03 without it."]}}